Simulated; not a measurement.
{"formula": "Rb3OBr", "space_group": "Pnma", "property": "Bader charges", "method": {"name": "r²SCAN+rVV10, with Bader's analysis of the density", "program": "our DFT code", "known_error": "In our tests on over 100 crystals, our DFT code's and VASP's mean charges of an element differed by 0.01 e in the median, and by about 0.3 e at most, in perchlorates, where our DFT code's match a calculation with all the electrons."}, "notes": ["A Bader charge is not an oxidation state: in a salt it's usually smaller, and in an alloy it also counts how the atoms share the space.", "Our own script averages the atoms' charges, and gives any maximum of the density on a bond between two like atoms of a non-metal or metalloid to those atoms.", "The remaining notes are on the crystal's structure and ground state.", "The gap in r²SCAN+rVV10 is typically 20 to 30% too narrow, by our tests."], "structure": {"cell": {"a": 8.928, "b": 4.317, "c": 16.013}, "sites": [["Rb", "4c", 0.0234, 0.25, 0.0933], ["Rb", "4c", 0.1746, 0.25, 0.4992], ["Rb", "4c", 0.2933, 0.25, 0.7946], ["O", "4c", 0.1687, 0.25, 0.9397], ["Br", "4c", 0.4115, 0.25, 0.1721]], "relaxed_in": "r²SCAN+rVV10", "starting_structure": "a guess, made by putting other elements into another crystal's structure, and relaxing or resizing it with learned potentials"}, "values": {"mean_charges_e": {"Rb": 0.77, "O": -1.49, "Br": -0.84}, "mean_basin_volumes_Å3": {"Rb": 29.4, "O": 21.9, "Br": 44.1}}, "ground_state": {"method": "r²SCAN+rVV10", "program": "our DFT code", "energy_above_hull_meV_per_atom": 0, "magnetic_order": "none"}, "run_times": {"this_property": ["Our DFT code, r²SCAN+rVV10 single point with Bader charges (20 atoms, 72 k-points): 12 s on 16 vCPUs (Intel Xeon)."]}}